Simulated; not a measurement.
{"material": "Fd-3m C(100) on P2₁/c ZnAs₂(100)", "family": "junctions of semiconductors and insulators", "design": {"substrate": "ZnAs2", "film": "C", "fit": 1}, "method": "One abrupt interface between two stoichiometric slabs in vacuum, at 0 K, with the film strained to the substrate. Indices are on the axes of each space group's standard setting. Each crystal was relaxed beforehand in r²SCAN+rVV10 in VASP. The learned potential PET-MAD ranked its faces and endings, and with D3 chose the arrangement, and but for magnetic metals and some other magnets set the film's thinning and inner displacements and each slab's far face, which DFT holds as they are. r²SCAN+rVV10 in our DFT code (PAW, 480 eV, dipole correction) relaxed up to 6 Å on each side of the interface, and the same atoms of each slab alone, for up to three pairs of endings. The values are those of the pair with the highest work of separation less the cost of its two cuts, which is the potential's less what the bare slabs gain in DFT. Band edges are those of the unstrained bulk crystals in HSE06, plus any spin–orbit shift from r²SCAN in VASP, lined up by the atoms' potentials in each slab's middle, and followed to the interface along any field there.", "check_against_measurements": {"summary": "The valence offsets were compared with published measurements on 103 pairs, whatever face was measured, and the conduction offsets on 40, many of them derived from measured gaps. They were 0.91 and 0.93 eV off (root mean square). Half of the valence offsets were within 0.38 eV, but 19 missed by over 1 eV, and the worst by 3.9 eV. Sorted afterwards, those with a face that is said to be made neutral by a partly filled plane, or with a warning of a field, did no better than predicting no change, and those with a gap of over 6 eV were about 1.2 eV off. The work and the dipole are unchecked. About a fifth of the library was added after this comparison: most of its magnets, ordered alloys and semimetals, every crystal of over 24 atoms, and those with Pr, Nd or a noble gas.", "properties": {"valence offset": {"bar": "missed, with a mean error in a change of 0.92 eV, against a bar of 0.35 and 1.76 for predicting no change", "least_change_taken_as_resolved": "0.95 eV"}, "conduction offset": {"bar": "missed, with a mean error in a change of 0.70 eV, against a bar of 0.35 and 1.42 for predicting no change", "least_change_taken_as_resolved": "0.95 eV"}}}, "known_limit": "Our DFT code often warns that a k-mesh, which is shifted off Γ, lacks the crystal's symmetry. For 107 bulk crystals with that warning, the HSE06 gaps were within 0.1 eV of VASP's. Its effect on the slabs is untested.", "warnings": ["Nothing tests how far the two crystals would react in time, or whether this interface could be grown. Other faces, endings or oxygen contents can give very different values."], "caution": "Some of these results are doubtful; see the notes after them.", "substrate": {"formula": "ZnAs2", "space_group": "P2_1/c", "lattice_lengths_A": [9.262, 7.651, 7.978], "face": "(100)", "cells_in_the_ending": 1, "outer_planes_before_relaxing": "Zn₂As₂, As₄ at 1.3 Å, Zn₂As₂ at 2.8 Å", "on_the_relaxed_bare_face": "each element's outermost atom lies at a depth of 0.0 Å for As and 0.5 Å for Zn", "hse06_gap_eV": 0.88, "r2scan_rvv10_gap_without_spin_orbit_coupling_eV": 0.49, "spin_orbit_coupling_included": true, "bare_ionisation_energy_eV": 4.61, "bare_electron_affinity_eV": 3.73}, "film": {"formula": "C", "space_group": "Fd-3m", "lattice_lengths_A": [3.559, 3.559, 3.559], "face": "(100)", "cells_in_the_ending": 1, "outer_planes_before_relaxing": "C, C at 0.9 Å, C at 1.8 Å, C at 2.7 Å", "note": "The lattice lengths are the unstrained crystal's, and the bare levels the strained film's.", "hse06_gap_eV": 5.3, "r2scan_rvv10_gap_without_spin_orbit_coupling_eV": 4.34, "spin_orbit_coupling_included": false, "bare_ionisation_energy_eV": 6.17, "bare_electron_affinity_eV": 0.86}, "fit": "10 cells of C(100) on 1 of ZnAs₂(100), with [021] along [010], in 61.0 Å² and 252 atoms; the film is strained by +0.2% and −3.9% in the plane and +0.5% along its normal", "values": {"valence_offset_eV": -0.58, "conduction_offset_eV": 3.84, "work_of_separation_J_per_m2": 1.04, "shortest_distance_across_A": 1.99, "interface_dipole_eV": 0.97, "alignment": "straddling (type I), with the lower conduction edge in ZnAs₂ and the higher valence edge in ZnAs₂"}, "standard_errors": {}, "definitions": {"valence_offset_eV": "The film's valence edge less the substrate's.", "conduction_offset_eV": "The film's conduction edge less the substrate's.", "work_of_separation_J_per_m2": "The energy to part the interface into two relaxed slabs, with the film still strained.", "shortest_distance_across_A": "The shortest distance between an atom of the substrate and one of the film.", "interface_dipole_eV": "How far joining raises the film's levels against the substrate's, from where a common vacuum level puts them."}, "search": ["the learned potential PET-MAD, with D3's dispersion, relaxed 32 placings, and has a work of separation of 1.04 J/m² for this one", "ZnAs₂ ends, before relaxing and in one cell of its face, in Zn₂As₂, As₄ at 1.3 Å, Zn₂As₂ at 2.8 Å", "C ends, before relaxing and in one cell of its face, in C, C at 0.9 Å, C at 1.8 Å, C at 2.7 Å", "the far face of C, away from the interface, is capped with hydrogen, which the count of atoms includes"], "other_endings": [], "bonding": "shortest distance across 1.99 Å (C–Zn, the film's atom first); contacts within 1.17 times their covalent radii and 0.7 Å of both atoms' shortest: C–Zn 3.3 per nm² at 1.99–2.06 Å, C–As 3.3 per nm² at 2.04–2.06 Å", "structure": {"cell_A": [[7.651, 0.0, 0.0], [0.0, 7.978, 0.0], [0.0, 0.0, 56.0]], "symbols": "Zn Zn As As As As As As Zn Zn As As As As Zn Zn As As As As As As Zn Zn Zn Zn As As As As As As Zn Zn As As As As Zn Zn As As As As As As Zn Zn Zn Zn As As As As As As Zn Zn As As As As Zn Zn As As As As As As Zn Zn C C C C C C C C C C C C C C C C H H C C C C C C C C C C C C C C C C H H C C C C C C C C C C C C C C C C H H C C C C C C C C C C C C C C C C H H C C C C C C C C C C C C C C C C H H C C C C C C C C C C C C C C C C H H C C C C C C C C C C C C C C C C H H C C C C C C C C C C C C C C C C H H C C C C C C C C C C C C C C C C H H C C C C C C C C C C C C C C C C H H", "substrate_atoms": 72, "positions_from_the_learned_potential_A": [[4.9, 4.98, 7.89], [6.58, 0.99, 7.88], [4.22, 0.97, 7.34], [7.25, 4.96, 7.34], [3.85, 2.94, 8.76], [7.62, 6.94, 8.76], [3.89, 7.01, 8.82], [7.59, 3.02, 8.82], [1.9, 6.97, 10.22], [1.92, 2.98, 10.23], [5.69, 3.0, 10.38], [5.79, 6.99, 10.38], [1.95, 4.98, 11.56], [1.87, 0.99, 11.56], [5.75, 1.01, 11.73], [5.72, 4.99, 11.73], [3.74, 1.01, 13.12], [0.09, 5.0, 13.12], [3.77, 4.97, 13.16], [0.06, 0.98, 13.16], [3.25, 6.99, 14.45], [0.57, 3.0, 14.45], [3.05, 2.98, 14.48], [0.77, 6.97, 14.48], [4.6, 6.98, 16.49], [6.88, 2.99, 16.49], [4.4, 2.98, 16.52], [7.08, 6.96, 16.52], [3.88, 4.99, 17.81], [7.59, 1.01, 17.81], [3.91, 0.97, 17.85], [7.57, 4.96, 17.85], [1.91, 0.99, 19.27], [1.92, 4.98, 19.27], [5.7, 4.98, 19.4], [5.77, 0.99, 19.4], [1.95, 6.98, 20.61], [1.88, 2.99, 20.61], [5.74, 2.99, 20.74], [5.73, 6.98, 20.74], [3.74, 3.01, 22.16], [0.09, 7.0, 22.16], [3.77, 6.97, 22.21], [0.06, 2.98, 22.21], [3.25, 1.01, 23.5], [0.57, 5.0, 23.5], [3.05, 4.98, 23.53], [0.77, 0.99, 23.53], [4.6, 1.0, 25.53], [6.88, 4.99, 25.53], [4.4, 4.97, 25.56], [7.08, 0.98, 25.56], [3.88, 6.99, 26.85], [7.59, 3.0, 26.85], [3.91, 2.97, 26.89], [7.57, 6.96, 26.89], [1.91, 2.98, 28.34], [1.92, 6.96, 28.3], [5.7, 6.99, 28.45], [5.78, 3.02, 28.42], [2.01, 0.95, 29.69], [1.75, 5.01, 29.72], [5.78, 4.99, 29.75], [5.64, 1.04, 29.69], [3.75, 4.96, 31.08], [7.63, 1.0, 31.05], [3.86, 0.94, 31.29], [7.59, 5.0, 31.38], [3.16, 3.06, 32.45], [0.53, 7.16, 32.57], [4.32, 6.73, 32.59], [0.62, 2.86, 32.41], [3.03, 0.45, 47.62], [2.78, 1.7, 46.78], [1.63, 1.29, 45.88], [2.01, 0.1, 44.99], [3.16, 0.5, 44.1], [2.77, 1.69, 43.21], [1.63, 1.29, 42.31], [2.01, 0.1, 41.42], [3.16, 0.5, 40.52], [2.77, 1.69, 39.63], [1.63, 1.29, 38.74], [2.02, 0.1, 37.85], [3.16, 0.49, 36.94], [2.76, 1.78, 36.08], [1.63, 1.31, 35.15], [2.49, 0.27, 34.46], [3.35, 0.52, 48.66], [2.05, 0.17, 47.84], [3.79, 6.04, 47.62], [3.54, 7.28, 46.78], [2.39, 6.88, 45.88], [2.77, 5.68, 44.99], [3.92, 6.08, 44.1], [3.54, 7.28, 43.21], [2.39, 6.88, 42.31], [2.77, 5.68, 41.42], [3.92, 6.08, 40.52], [3.54, 7.28, 39.63], [2.39, 6.88, 38.74], [2.77, 5.68, 37.85], [3.93, 6.06, 36.97], [3.58, 7.19, 36.08], [2.4, 6.88, 35.15], [2.29, 5.51, 34.45], [4.11, 6.1, 48.66], [2.81, 5.76, 47.84], [4.56, 3.64, 47.62], [4.31, 4.89, 46.78], [3.16, 4.49, 45.88], [3.54, 3.29, 44.99], [4.69, 3.69, 44.1], [4.3, 4.88, 43.21], [3.16, 4.48, 42.31], [3.54, 3.29, 41.42], [4.69, 3.69, 40.52], [4.3, 4.88, 39.63], [3.16, 4.48, 38.74], [3.55, 3.29, 37.85], [4.68, 3.68, 36.92], [4.28, 4.93, 36.04], [3.15, 4.46, 35.13], [3.97, 3.42, 34.3], [4.88, 3.71, 48.66], [3.58, 3.37, 47.84], [0.73, 7.63, 47.62], [0.48, 0.9, 46.78], [6.98, 0.5, 45.88], [7.36, 7.28, 44.99], [0.86, 7.68, 44.1], [0.48, 0.9, 43.21], [6.98, 0.5, 42.31], [7.36, 7.28, 41.42], [0.86, 7.68, 40.52], [0.48, 0.9, 39.63], [6.98, 0.5, 38.74], [7.37, 7.28, 37.85], [0.86, 7.68, 36.98], [0.5, 0.83, 36.06], [6.99, 0.49, 35.09], [6.98, 7.13, 34.25], [1.05, 7.7, 48.66], [7.4, 7.35, 47.84], [1.5, 5.24, 47.62], [1.25, 6.48, 46.78], [0.1, 6.08, 45.88], [0.48, 4.88, 44.99], [1.63, 5.28, 44.1], [1.24, 6.48, 43.21], [0.1, 6.08, 42.31], [0.48, 4.88, 41.42], [1.63, 5.28, 40.52], [1.24, 6.48, 39.63], [0.1, 6.08, 38.74], [0.48, 4.89, 37.85], [1.63, 5.29, 36.95], [1.22, 6.56, 36.07], [0.09, 6.09, 35.15], [0.96, 5.06, 34.48], [1.82, 5.31, 48.66], [0.52, 4.96, 47.84], [2.26, 2.85, 47.62], [2.01, 4.09, 46.78], [0.86, 3.69, 45.88], [1.24, 2.49, 44.99], [2.39, 2.89, 44.1], [2.01, 4.09, 43.21], [0.86, 3.69, 42.31], [1.24, 2.49, 41.42], [2.39, 2.89, 40.52], [2.01, 4.09, 39.63], [0.86, 3.69, 38.74], [1.24, 2.49, 37.85], [2.39, 2.89, 36.99], [2.03, 4.01, 36.08], [0.86, 3.69, 35.17], [0.79, 2.36, 34.4], [2.58, 2.91, 48.66], [1.28, 2.57, 47.84], [6.09, 6.83, 47.62], [5.84, 0.1, 46.78], [4.69, 7.68, 45.88], [5.07, 6.48, 44.99], [6.22, 6.88, 44.1], [5.83, 0.1, 43.21], [4.69, 7.68, 42.31], [5.07, 6.48, 41.42], [6.22, 6.88, 40.52], [5.83, 0.1, 39.63], [4.69, 7.68, 38.74], [5.07, 6.47, 37.84], [6.22, 6.88, 36.92], [5.83, 0.15, 36.03], [4.7, 7.66, 35.15], [5.4, 6.62, 34.26], [6.41, 6.9, 48.66], [5.11, 6.56, 47.84], [6.85, 4.44, 47.62], [6.6, 5.69, 46.78], [5.45, 5.28, 45.88], [5.83, 4.09, 44.99], [6.98, 4.49, 44.1], [6.6, 5.68, 43.21], [5.45, 5.28, 42.31], [5.83, 4.09, 41.42], [6.98, 4.48, 40.52], [6.6, 5.68, 39.63], [5.45, 5.28, 38.74], [5.82, 4.09, 37.85], [6.97, 4.5, 36.97], [6.61, 5.63, 36.04], [5.45, 5.28, 35.09], [5.44, 3.94, 34.37], [7.17, 4.51, 48.66], [5.87, 4.16, 47.84], [7.62, 2.05, 47.62], [7.37, 3.29, 46.78], [6.22, 2.89, 45.88], [6.6, 1.69, 44.99], [0.1, 2.09, 44.1], [7.36, 3.29, 43.21], [6.22, 2.89, 42.31], [6.6, 1.69, 41.42], [0.1, 2.09, 40.52], [7.36, 3.29, 39.63], [6.22, 2.89, 38.74], [6.61, 1.69, 37.84], [0.1, 2.1, 36.93], [7.34, 3.38, 36.08], [6.22, 2.91, 35.15], [7.07, 1.87, 34.44], [0.29, 2.11, 48.66], [6.64, 1.77, 47.84], [5.32, 1.25, 47.62], [5.07, 2.49, 46.78], [3.92, 2.09, 45.88], [4.3, 0.89, 44.99], [5.45, 1.29, 44.1], [5.07, 2.49, 43.21], [3.92, 2.09, 42.31], [4.3, 0.9, 41.42], [5.45, 1.29, 40.52], [5.07, 2.49, 39.63], [3.92, 2.09, 38.74], [4.3, 0.89, 37.85], [5.46, 1.28, 36.96], [5.09, 2.43, 36.05], [3.93, 2.09, 35.14], [3.82, 0.72, 34.47], [5.64, 1.32, 48.66], [4.34, 0.97, 47.84]], "relaxed_positions_A": [[4.9, 4.98, 7.89], [6.58, 0.99, 7.88], [4.22, 0.97, 7.34], [7.25, 4.96, 7.34], [3.85, 2.94, 8.76], [7.62, 6.94, 8.76], [3.89, 7.01, 8.82], [7.59, 3.02, 8.82], [1.9, 6.97, 10.22], [1.92, 2.98, 10.23], [5.69, 3.0, 10.38], [5.79, 6.99, 10.38], [1.95, 4.98, 11.56], [1.87, 0.99, 11.56], [5.75, 1.01, 11.73], [5.72, 4.99, 11.73], [3.74, 1.01, 13.12], [0.09, 5.0, 13.12], [3.77, 4.97, 13.16], [0.06, 0.98, 13.16], [3.25, 6.99, 14.45], [0.57, 3.0, 14.45], [3.05, 2.98, 14.48], [0.77, 6.97, 14.48], [4.6, 6.98, 16.49], [6.88, 2.99, 16.49], [4.4, 2.98, 16.52], [7.08, 6.96, 16.52], [3.88, 4.99, 17.81], [7.59, 1.01, 17.81], [3.91, 0.97, 17.85], [7.57, 4.96, 17.85], [1.91, 0.99, 19.27], [1.92, 4.98, 19.27], [5.7, 4.98, 19.4], [5.77, 0.99, 19.4], [1.95, 6.98, 20.61], [1.88, 2.99, 20.61], [5.74, 2.99, 20.74], [5.73, 6.98, 20.74], [3.74, 3.01, 22.16], [0.09, 7.0, 22.16], [3.77, 6.97, 22.21], [0.06, 2.98, 22.21], [3.25, 1.01, 23.5], [0.57, 5.0, 23.5], [3.05, 4.98, 23.53], [0.77, 0.99, 23.53], [4.6, 1.0, 25.53], [6.88, 4.99, 25.53], [4.4, 4.97, 25.56], [7.08, 0.98, 25.56], [3.88, 6.99, 26.85], [7.59, 3.0, 26.85], [3.91, 2.97, 26.89], [7.57, 6.96, 26.89], [1.9, 2.99, 28.38], [1.92, 6.96, 28.33], [5.7, 6.98, 28.43], [5.78, 3.01, 28.41], [2.01, 0.95, 29.74], [1.71, 5.01, 29.76], [5.78, 4.98, 29.76], [5.63, 1.03, 29.68], [3.74, 4.95, 31.09], [7.61, 1.01, 31.08], [3.87, 0.92, 31.33], [7.55, 4.99, 31.45], [3.18, 3.05, 32.48], [0.53, 7.16, 32.6], [4.36, 6.7, 32.6], [0.66, 2.86, 32.45], [3.04, 0.45, 47.65], [2.79, 1.69, 46.82], [1.64, 1.29, 45.91], [2.02, 0.09, 45.03], [3.17, 0.49, 44.13], [2.79, 1.69, 43.24], [1.64, 1.29, 42.35], [2.02, 0.09, 41.46], [3.17, 0.49, 40.56], [2.79, 1.69, 39.67], [1.64, 1.29, 38.77], [2.03, 0.1, 37.89], [3.17, 0.49, 36.98], [2.76, 1.77, 36.11], [1.64, 1.3, 35.18], [2.5, 0.26, 34.49], [3.36, 0.51, 48.7], [2.06, 0.17, 47.87], [3.81, 6.03, 47.65], [3.55, 7.28, 46.82], [2.41, 6.87, 45.91], [2.79, 5.68, 45.03], [3.93, 6.08, 44.13], [3.55, 7.27, 43.24], [2.4, 6.87, 42.35], [2.79, 5.68, 41.46], [3.93, 6.08, 40.56], [3.55, 7.27, 39.67], [2.4, 6.87, 38.77], [2.78, 5.67, 37.89], [3.93, 6.06, 37.0], [3.58, 7.19, 36.11], [2.41, 6.87, 35.17], [2.31, 5.5, 34.49], [4.12, 6.1, 48.7], [2.83, 5.75, 47.87], [4.57, 3.64, 47.65], [4.32, 4.88, 46.82], [3.17, 4.48, 45.91], [3.55, 3.28, 45.03], [4.7, 3.68, 44.13], [4.32, 4.88, 43.24], [3.17, 4.48, 42.35], [3.55, 3.28, 41.46], [4.7, 3.68, 40.56], [4.32, 4.88, 39.67], [3.17, 4.48, 38.77], [3.56, 3.29, 37.88], [4.7, 3.68, 36.95], [4.3, 4.93, 36.06], [3.17, 4.46, 35.16], [3.98, 3.41, 34.32], [4.89, 3.71, 48.7], [3.59, 3.36, 47.87], [0.74, 7.63, 47.65], [0.49, 0.89, 46.82], [7.0, 0.49, 45.91], [7.38, 7.27, 45.03], [0.87, 7.67, 44.13], [0.49, 0.89, 43.24], [6.99, 0.49, 42.35], [7.38, 7.27, 41.46], [0.87, 7.67, 40.56], [0.49, 0.89, 39.67], [6.99, 0.49, 38.77], [7.37, 7.27, 37.88], [0.87, 7.68, 37.02], [0.52, 0.82, 36.1], [7.0, 0.48, 35.14], [7.01, 7.14, 34.29], [1.06, 7.69, 48.7], [7.42, 7.35, 47.87], [1.51, 5.23, 47.65], [1.26, 6.48, 46.82], [0.11, 6.08, 45.91], [0.49, 4.88, 45.03], [1.64, 5.28, 44.13], [1.26, 6.48, 43.24], [0.11, 6.08, 42.35], [0.49, 4.88, 41.46], [1.64, 5.28, 40.56], [1.26, 6.48, 39.67], [0.11, 6.08, 38.77], [0.49, 4.88, 37.88], [1.64, 5.28, 36.98], [1.24, 6.55, 36.11], [0.1, 6.09, 35.17], [0.98, 5.05, 34.51], [1.83, 5.3, 48.7], [0.53, 4.96, 47.87], [2.27, 2.84, 47.65], [2.02, 4.09, 46.82], [0.88, 3.68, 45.91], [1.26, 2.49, 45.03], [2.4, 2.89, 44.13], [2.02, 4.08, 43.24], [0.87, 3.68, 42.35], [1.26, 2.49, 41.46], [2.4, 2.88, 40.56], [2.02, 4.08, 39.67], [0.87, 3.68, 38.77], [1.24, 2.48, 37.89], [2.4, 2.88, 37.03], [2.05, 4.0, 36.11], [0.87, 3.69, 35.19], [0.8, 2.34, 34.44], [2.59, 2.91, 48.7], [1.3, 2.56, 47.87], [6.1, 6.83, 47.65], [5.85, 0.1, 46.82], [4.7, 7.67, 45.91], [5.08, 6.47, 45.03], [6.23, 6.87, 44.13], [5.85, 0.09, 43.24], [4.7, 7.67, 42.35], [5.08, 6.48, 41.46], [6.23, 6.87, 40.56], [5.85, 0.09, 39.67], [4.7, 7.67, 38.77], [5.08, 6.47, 37.88], [6.23, 6.87, 36.96], [5.83, 0.14, 36.07], [4.71, 7.65, 35.18], [5.42, 6.61, 34.29], [6.42, 6.9, 48.7], [5.12, 6.55, 47.87], [6.87, 4.44, 47.65], [6.61, 5.68, 46.82], [5.47, 5.28, 45.91], [5.85, 4.08, 45.03], [7.0, 4.48, 44.13], [6.61, 5.68, 43.24], [5.46, 5.28, 42.35], [5.85, 4.08, 41.46], [6.99, 4.48, 40.56], [6.61, 5.68, 39.67], [5.46, 5.28, 38.77], [5.84, 4.08, 37.88], [6.99, 4.5, 36.99], [6.62, 5.63, 36.06], [5.46, 5.27, 35.12], [5.47, 3.95, 34.32], [7.18, 4.5, 48.7], [5.89, 4.16, 47.87], [7.63, 2.04, 47.65], [7.38, 3.29, 46.82], [6.23, 2.89, 45.91], [6.61, 1.69, 45.03], [0.11, 2.09, 44.13], [7.38, 3.28, 43.24], [6.23, 2.88, 42.35], [6.61, 1.69, 41.46], [0.11, 2.09, 40.56], [7.38, 3.28, 39.67], [6.23, 2.88, 38.77], [6.61, 1.69, 37.88], [0.1, 2.09, 36.97], [7.35, 3.37, 36.1], [6.22, 2.91, 35.15], [7.08, 1.86, 34.5], [0.3, 2.11, 48.7], [6.65, 1.77, 47.87], [5.34, 1.25, 47.65], [5.08, 2.49, 46.82], [3.94, 2.09, 45.91], [4.32, 0.89, 45.03], [5.46, 1.29, 44.13], [5.08, 2.49, 43.24], [3.93, 2.09, 42.35], [4.32, 0.89, 41.46], [5.46, 1.29, 40.56], [5.08, 2.49, 39.67], [3.93, 2.09, 38.77], [4.32, 0.89, 37.88], [5.47, 1.29, 36.99], [5.1, 2.43, 36.07], [3.93, 2.09, 35.16], [3.83, 0.71, 34.5], [5.65, 1.31, 48.7], [4.36, 0.97, 47.87]], "largest_force_eV_per_A": 0.22}, "notes_on_the_results": {"warnings": ["Alone, the slab of C has states deep in its gap, as a face that isn't fully reconstructed does. Its bare levels, the dipole and the work may therefore be far from a real surface's, and so may the line-up where the crystals hardly bond.", "The joined cell has rearranged, moving an atom of Zn in ZnAs₂ by 1.3 Å, and another search could end elsewhere."]}, "run_times": ["structure search with the learned potential PET-MAD and D3 (252 atoms): 1,060 s on 16 vCPUs (AMD EPYC).", "r²SCAN+rVV10 potentials and edges of a bulk crystal in our DFT code, 2 runs (2 to 24 atoms): 7 to 14 s each on 16 vCPUs (AMD EPYC).", "HSE06 band edges of a bulk crystal in our DFT code (24 atoms): 10 s on 60 vCPUs (AMD EPYC).", "HSE06 band edges of a bulk crystal in our DFT code (2 atoms): 4 s on 16 vCPUs (AMD EPYC).", "r²SCAN+rVV10 relaxation of a slab in our DFT code, 3 runs (72 to 252 atoms): 57 to 2,267 s each on 16 vCPUs (AMD EPYC, Intel Xeon).", "r²SCAN+rVV10 single point of a slab in our DFT code, 3 runs (72 to 252 atoms): 73 to 586 s each on 16 vCPUs (Intel Xeon)."]}